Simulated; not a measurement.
{"formula": "Sc3Ru2", "space_group": "I4/mmm", "property": "orbital make-up of the electronic states", "method": {"name": "r²SCAN, with Löwdin's projections of the states", "program": "our DFT code", "known_error": "In our tests on 61 crystals, our DFT code and VASP agreed within 0.05 eV on a centre and 1 point on a share nine times in ten, but another choice of orbitals often changes a share by 10 to 60% of itself, and typically moves a centre by 0.1 eV, or by 0.3 for an early metal's d and 0.7 for a metal's p."}, "notes": ["Our DFT code projects the states on free atoms' orbitals, made orthogonal by Löwdin's method, and our own script averages over energy, so counts and shares are approximate.", "A shell's centre is the mean energy of the middle 80% of its filled states, over all its element's atoms, and its marks are the means around their 10% and 90% points. Its count includes its share of the bonds, so a formally empty shell has one too.", "Energies are from the Fermi level, and states are counted down to −12 eV, or −17 for Sc 3d. A shell may have gaps between its marks, so its centre is a mean and needn't be a level. Weight in a distant band can pull a mark far out, and the centre too.", "Densities of states are of both spins, and are converged to about 5%, except beside narrow peaks and in dips. Those at the Fermi level are averaged over about 0.1 eV, so beside a steep edge they take in its tail.", "The rest of the states lies in shells that aren't named, such as most elements' outer s, or in no orbital, as between the atoms. Most metals' empty p shells aren't projected on, so their neighbours' counts and shares take in part of that weight.", "The d shell of Sc is wide enough to take in part of the neighbours' states, so its weight in the filled states and at the Fermi level can be too high."], "values": {"filled_shells": {"Sc 3d": {"electrons_per_atom": 1.8, "centre_eV": -1.78, "lower_mark_eV": -3.2, "upper_mark_eV": -0.4}, "Ru 4d": {"electrons_per_atom": 7.6, "centre_eV": -1.96, "lower_mark_eV": -3.1, "upper_mark_eV": -0.9}}, "states_at_the_fermi_level_per_eV_per_atom": 0.48, "mean_states_per_eV_per_atom_in_ranges_from_the_fermi_level": {"−1.5 to 0 eV": 1.09, "−0.3 to 0 eV": 0.55, "0 to 0.3 eV": 0.41, "0 to 1.5 eV": 0.66}, "shares_at_the_fermi_level_percent": {"Sc 3d": 57, "Ru 4d": 17, "the rest": 27}, "states_at_the_fermi_level_per_eV_per_atom_of_its_element": {"Sc 3d": 0.46, "Ru 4d": 0.2}}, "structure": {"cell": {"a": 3.239, "c": 17.466}, "sites": [["Sc", "2a", 0, 0, 0], ["Sc", "4e", 0, 0, 0.1757], ["Ru", "4e", 0, 0, 0.405]], "relaxed_in": "r²SCAN", "starting_structure": "a guess, made by putting other elements into another crystal's structure, and relaxing or resizing it with learned potentials"}, "ground_state": {"method": "r²SCAN", "program": "our DFT code", "energy_above_hull_meV_per_atom": 0, "magnetic_order": "none"}, "notes_on_the_results": {"notes": ["Within 1.5 eV of the Fermi level the density of states, per eV and atom and averaged over about 0.1 eV, is highest (1.87) at the lower end of that range. Within 1.5 eV of the Fermi level it is lowest (0.17) at +0.55 eV."]}, "run_times": {"this_property": ["Our DFT code, r²SCAN single point with density of states (5 atoms, 11×11×11 k-mesh, 21×21×21 k-mesh for the density of states): 13 s on 16 vCPUs (AMD EPYC)."]}}